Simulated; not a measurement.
{"formula": "V3PdPt12", "space_group": "P4/mmm", "property": "magnetic ground state among collinear orders", "method": {"name": "r²SCAN", "program": "dft", "known_error": "On metals of V to Ni other than oxides and halides in our tests, it told rightly whether a magnet has a net moment or is an antiferromagnet in 82 of 96, made strong magnets' net moments 14% too large on average, and gave moments to 13 of 22 that have no magnetic order. Its competing phases and elements may have used any of our builds. Put on one zero, their energies agreed within 0.13 meV per atom in nine of ten, but about one magnetic run in fifty ended in another state."}, "notes": ["The moments are spins alone, and a site's is that within a sphere whose radius is about 0.4 of its atom's shortest bond.", "A label such as V1 counts that element's sites, in the structure's order.", "The values with spin–orbit coupling rest on a further run, with no atom moved and the spins started along c. All the others leave it out.", "Plain r²SCAN's moments in the antiferromagnetic metals that we tested were about right where the measured ones are large, but 1 to 2 μB too high where those are about 2 μB or less. Plain r²SCAN also gives moments, small or large, to many metals that have no magnetic order."], "caution": "Some of these results are doubtful; see the notes after them.", "values": {"magnetic_order": "antiferromagnetic", "kind_of_order_is_decided_in_this_method": false, "net_moment_μB_per_formula_unit": 0.0, "site_moments_μB": {"V1": [1.62, -1.62], "V2": [1.4, -1.4], "Pt1": [0.11, -0.11], "Pt3": [0.13, -0.13], "Pt4": [0.1, -0.1], "Pt5": [0.07, -0.07]}, "with_spin_orbit": {"sizes_of_spin_moments_μB": {"V": {"from": 1.39, "to": 1.61}}}, "without_it_on_the_same_k_points": {"sizes_of_spin_moments_μB": {"V": {"from": 1.39, "to": 1.63}}}, "list_of_orders": [{"order": "the ground state's order (spins opposed in none of the V1–V1 pairs at 3.89 Å, none of the V1–V2 pairs at 3.98 Å and all of the V2–V2 pairs at 7.74 Å)", "energy_meV_per_magnetic_atom": -3.6}, {"order": "parallel spins", "energy_meV_per_magnetic_atom": 0}, {"order": "spins opposed in none of the V1–V1 pairs at 3.89 Å, half of the V1–V2 pairs at 3.98 Å and all of the V2–V2 pairs at 7.74 Å", "energy_meV_per_magnetic_atom": 0.3}, {"order": "spins opposed in all of the V1–V1 pairs at 3.89 Å, all of the V1–V2 pairs at 3.98 Å and all of the V2–V2 pairs at 7.74 Å", "energy_meV_per_magnetic_atom": 4.4}]}, "structure": {"cell": {"a": 3.893, "c": 15.691}, "sites": [["V", "1a", 0, 0, 0], ["V", "2g", 0, 0, 0.2535], ["Pd", "1b", 0, 0, 0.5], ["Pt", "1c", 0.5, 0.5, 0], ["Pt", "1d", 0.5, 0.5, 0.5], ["Pt", "2h", 0.5, 0.5, 0.2468], ["Pt", "4i", 0, 0.5, 0.1238], ["Pt", "4i", 0, 0.5, 0.3692]], "relaxed_in": "r²SCAN", "starting_structure": "a guess, made by putting other elements into another crystal's structure, and relaxing or resizing it with learned potentials"}, "ground_state": {"method": "r²SCAN", "program": "dft", "energy_above_hull_meV_per_atom": 3}, "notes_on_the_results": {"notes": ["By their coarse meshes of k-points, the list's energies can be several meV off.", "The magnetic order is undecided, since the lowest states are too close to rank with confidence. One of them has a net moment of 1.2 μB per formula unit, and the values are for another. Spins are parallel out to 6.79 Å, and opposed in all of the V2–V2 pairs at 7.74 Å and in none of the V1–V1 pairs at 7.79 Å. The spins form (001) layers 4.0 to 7.7 Å apart, three up and three down.", "This is the lowest state found from 15 collinear starts. The list's distances and energies, per V, are from rougher runs with fewer k-points, on the structure relaxed from parallel spins. With the full k-points, and relaxed only where that promised a gain, this state lies 3.4 meV per V below parallel spins. Relaxing this order promised next to no gain, so its structure is the one to which the parallel start relaxed. The list leaves out further states, from +4.9 up."]}}